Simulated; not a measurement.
{"title": "Br dissolved in NiAl, between its sites and at its vacancies", "series": ["Br in intermetallic compounds, at vacancies", "Br in intermetallic compounds, between the sites", "Light impurities in NiAl, at Al vacancies", "Light impurities in NiAl, at Ni vacancies", "Light impurities in NiAl, between the sites"], "method": "Plane-wave PAW DFT in VASP 6.6.1, in a neutral periodic cell of the ideal crystal, of fixed size, with no spin–orbit coupling. The supercells have no spin, though PBEsol tested the guest's main structures for a moment. The learned potentials PET-OMat-S 1.0 and PET-MAD-S 1.6 proposed structures and shaped the optimiser's steps, and give none of the values. r²SCAN relaxed them with quicker settings: a coarse 2×2×2 k-mesh, a smearing of 0.2 eV, a cutoff of 400 eV, and softer PAW datasets, some with fewer semicore shells. Those also gave the guest's force constants, by central differences with the host held still. Its final energies are single points at 500 eV, with the recommended or harder datasets, on a 5×5×5 mesh in the coarse mesh's density (Harris's energy), extrapolated from a smearing of 0.1 eV to none. For those each structure was given any symmetry that it had within 0.1 Å, and stretched to those datasets' lattice, which was relaxed at 800 eV. r²SCAN+rVV10, PBEsol and RPBE gave single points at those structures on the coarse mesh, stretched to each one's own lattice (for r²SCAN+rVV10 only to first order, by the pressure), and take r²SCAN's correction for the mesh and its force constants. Each relaxed its own gases and elements.", "search": "Each potential relaxed the guest from starts all over the crystal and within 2.8 Å of each vacancy, and shook the lowest forms. Forms with a neighbour of another element in the vacancy, and the guest at that neighbour's site, were also sought. r²SCAN screened the unlike low ones by single points, and relaxed the likeliest. A lower form can be missed, and the guest meets no other defect or guest. Twenty random cases were searched again, harder and from another seed but with the same potentials. They gave no lower interstitial, and one trap that was 0.04 eV lower. ", "definitions": "A solution energy is that of putting one guest atom in the crystal, in the lowest form found, and is positive where that costs energy. It's static unless it has the zero-point energies, of the guest and the gas alone. At a vacancy the guest may take the empty site or lie beside it, and the removed atom joins its own pure element (face-centred cubic Al; face-centred cubic Ni), so those energies are lower in a crystal that is poor in that element, and the sites are not for one equilibrium. A binding energy is that gained when an interstitial guest meets a vacancy that is already there. A solubility is the guests per host atom in equilibrium with 1 bar of each named gas, for an ideal gas and guests that don't meet. Above about −2 it only says how far the guest's activity must fall for the solution to be dilute, and any compound that the guest forms with the host would cap it. Values at a temperature count the guest's own harmonic vibrations and its equivalent places, but not the host's vibrations, expansion, melting or changes of phase, which can be worth a decade or two. A relaxation volume is the defect's swelling of the crystal at a fixed shape: the rise in the cell's pressure times its volume, over the bulk modulus for an even scaling of the perfect crystal. A free crystal's can differ much where the crystal is anisotropic or its atoms shift under pressure, and a small one even in sign. The strain energy is roughly what the even swelling would release, and hasn't been taken off.", "known_errors": "We found no sound measurement for this sort of guest and host, so these values are unchecked. In tests, a still finer mesh moved solution and binding energies by up to 0.07 eV (6%) in eight cases, harder datasets at 600 eV by up to 0.04 eV (1%) in six, and a self-consistent density moved five solution energies by up to 0.03 eV (1%). Seventeen metals' vacancies were within 3% of a second program's. The fine mesh's own correction can be 0.6 eV (20 to 60%), so the other methods, which borrow it, aren't wholly independent. The cell's size wasn't tested. Relaxation volumes come from the coarse mesh, and were up to 12% off for five interstitials, and probably about 20% for copper's vacancy, though one doubtful test gave 50%.", "doubts": ["Some of these results are doubtful; see the notes after them."], "host": {"name": "NiAl", "structure": "CsCl type", "space_group": "Pm-3m (221)", "r²SCAN lattice constants, Å": [2.862, 2.862, 2.862], "r²SCAN bulk modulus, under a uniform stretch with no relaxation, GPa": 180, "supercell": "108 sites, about 12 Å or more from their images", "formation energy, eV per atom": {"r²SCAN": -0.69, "r²SCAN+rVV10": -0.69, "PBEsol": -0.68, "RPBE": -0.64}, "r²SCAN mean Bader charges, e": {"Ni": -1.88, "Al": 1.88}}, "forms": {"as an interstitial": {"solution energy, eV": {"from Br₂ gas": {"static": {"r²SCAN": 7.83, "r²SCAN+rVV10": 7.7, "PBEsol": 6.99, "RPBE": 7.27}, "with zero-point energies": {"r²SCAN": 7.86, "r²SCAN+rVV10": 7.74, "PBEsol": 7.02, "RPBE": 7.3}}, "from HBr, leaving H₂": {"static": {"r²SCAN": 8.37, "r²SCAN+rVV10": 8.23, "PBEsol": 7.52, "RPBE": 7.74}, "with zero-point energies": {"r²SCAN": 8.38, "r²SCAN+rVV10": 8.25, "PBEsol": 7.53, "RPBE": 7.76}}}, "agreement": "r²SCAN, r²SCAN+rVV10, PBEsol and RPBE put the static solution energy from Br₂ gas from 6.99 to 7.83 eV, a spread of 11% of r²SCAN's value.", "log₁₀ of the solubility in this form": {"under Br₂": {"100 °C": {"r²SCAN": -110.5, "r²SCAN+rVV10": -108.8, "PBEsol": -99.1, "RPBE": -102.9}, "400 °C": {"r²SCAN": -63.1, "r²SCAN+rVV10": -62.2, "PBEsol": -56.9, "RPBE": -59.0}, "800 °C": {"r²SCAN": -41.1, "r²SCAN+rVV10": -40.6, "PBEsol": -37.2, "RPBE": -38.5}}, "under HBr and H₂": {"100 °C": {"r²SCAN": -118.2, "r²SCAN+rVV10": -116.4, "PBEsol": -106.7, "RPBE": -109.7}, "400 °C": {"r²SCAN": -67.6, "r²SCAN+rVV10": -66.6, "PBEsol": -61.2, "RPBE": -62.9}, "800 °C": {"r²SCAN": -44.1, "r²SCAN+rVV10": -43.5, "PBEsol": -40.1, "RPBE": -41.2}}}, "r²SCAN's lowest form": {"form": "The guest lies 1.52 Å from the nearest site, which is one of Al.", "guest's nearest atoms' distances, Å": {"Ni": [2.18, 2.18, 2.59, 2.59], "Al": [2.22, 2.22, 2.83, 2.83]}, "guest's Bader charge, e": -0.99, "guest's Bader volume, Å³": 17.4, "quanta of the guest's vibrations, meV": [26, 27, 35], "relaxation volume, Å³": 32.1, "strain energy of the fixed cell, eV": 0.46, "atoms around the guest (x y z from it, Å)": "Ni 1.21 -1.81 0.00; Ni 1.21 1.81 0.00; Al -0.81 0.00 2.06; Al -0.81 0.00 -2.06; Ni -2.11 1.49 0.00; Ni -2.11 -1.49 0.00; Al 2.42 0.00 -1.47; Al 2.42 0.00 1.47; Al -0.51 -2.88 -1.44; Al -0.51 -2.88 1.44; Al -0.51 2.88 -1.44; Al -0.51 2.88 1.44; Ni 0.94 1.41 2.93; Ni 0.94 -1.41 2.93; Ni 0.94 1.41 -2.93; Ni 0.94 -1.41 -2.93"}}, "at the Al vacancy": {"lone vacancy's formation energy, eV": {"r²SCAN": 2.31, "r²SCAN+rVV10": 2.35, "PBEsol": 2.21, "RPBE": 2.06}, "solution energy, with the making of the vacancy, eV": {"from Br₂ gas": {"static": {"r²SCAN": 4.58, "r²SCAN+rVV10": 4.38, "PBEsol": 3.76, "RPBE": 4.27}, "with zero-point energies": {"r²SCAN": 4.59, "r²SCAN+rVV10": 4.39, "PBEsol": 3.77, "RPBE": 4.28}}, "from HBr, leaving H₂": {"static": {"r²SCAN": 5.12, "r²SCAN+rVV10": 4.91, "PBEsol": 4.29, "RPBE": 4.75}, "with zero-point energies": {"r²SCAN": 5.11, "r²SCAN+rVV10": 4.9, "PBEsol": 4.28, "RPBE": 4.74}}}, "binding energy, eV": {"static": {"r²SCAN": 5.56, "r²SCAN+rVV10": 5.67, "PBEsol": 5.44, "RPBE": 5.05}, "with zero-point energies": {"r²SCAN": 5.59, "r²SCAN+rVV10": 5.7, "PBEsol": 5.46, "RPBE": 5.08}}, "agreement": "r²SCAN, r²SCAN+rVV10, PBEsol and RPBE put the static binding energy from 5.05 to 5.67 eV, a spread of 11% of r²SCAN's value.", "log₁₀ of the vacancies per host atom that would trap half of the guests": {"100 °C": {"r²SCAN": -74.6, "r²SCAN+rVV10": -76.1, "PBEsol": -72.9, "RPBE": -67.7}, "400 °C": {"r²SCAN": -41.1, "r²SCAN+rVV10": -41.9, "PBEsol": -40.2, "RPBE": -37.3}, "800 °C": {"r²SCAN": -25.6, "r²SCAN+rVV10": -26.1, "PBEsol": -25.0, "RPBE": -23.2}}, "the lone vacancy, in r²SCAN": "Its lowest form found isn't the plain one. Site with no atom of its own within 0.7 Å: Ni (2.5 Å from the emptied site). An atom of Ni (0.1 Å from the emptied site) stands on a site of Al.", "in r²SCAN": {"form": "The guest is on a site of Al, 0.0 Å from its centre.", "guest's nearest atoms' distances, Å": {"Ni": [2.59, 2.59, 2.59, 2.59, 2.59, 2.59, 2.59, 2.59], "Al": [2.93, 2.93, 2.93, 2.93, 2.93, 2.93]}, "guest's Bader charge, e": -0.53, "guest's Bader volume, Å³": 17.0, "quanta of the guest's vibrations, meV": [12, 12, 12], "relaxation volume, Å³": 8.7, "strain energy of the fixed cell, eV": 0.03, "atoms around the guest (x y z from it, Å)": "Ni 1.49 -1.49 -1.49; Ni -1.49 1.49 -1.49; Ni 1.49 1.49 1.49; Ni -1.49 -1.49 -1.49; Ni 1.49 -1.49 1.49; Ni -1.49 1.49 1.49; Ni -1.49 -1.49 1.49; Ni 1.49 1.49 -1.49; Al -2.93 0.00 0.00; Al 0.00 0.00 2.93; Al 0.00 -2.93 0.00; Al 0.00 0.00 -2.93; Al 2.93 0.00 0.00; Al 0.00 2.93 0.00"}}, "at the Ni vacancy": {"lone vacancy's formation energy, eV": {"r²SCAN": 1.12, "r²SCAN+rVV10": 1.15, "PBEsol": 1.15, "RPBE": 1.06}, "solution energy, with the making of the vacancy, eV": {"from Br₂ gas": {"static": {"r²SCAN": 5.03, "r²SCAN+rVV10": 4.84, "PBEsol": 4.3, "RPBE": 4.78}, "with zero-point energies": {"r²SCAN": 5.05, "r²SCAN+rVV10": 4.85, "PBEsol": 4.32, "RPBE": 4.79}}, "from HBr, leaving H₂": {"static": {"r²SCAN": 5.58, "r²SCAN+rVV10": 5.37, "PBEsol": 4.83, "RPBE": 5.25}, "with zero-point energies": {"r²SCAN": 5.57, "r²SCAN+rVV10": 5.37, "PBEsol": 4.83, "RPBE": 5.25}}}, "binding energy, eV": {"static": {"r²SCAN": 3.91, "r²SCAN+rVV10": 4.01, "PBEsol": 3.83, "RPBE": 3.55}, "with zero-point energies": {"r²SCAN": 3.93, "r²SCAN+rVV10": 4.03, "PBEsol": 3.85, "RPBE": 3.57}}, "agreement": "r²SCAN, r²SCAN+rVV10, PBEsol and RPBE put the static binding energy from 3.55 to 4.01 eV, a spread of 12% of r²SCAN's value.", "log₁₀ of the vacancies per host atom that would trap half of the guests": {"100 °C": {"r²SCAN": -52.9, "r²SCAN+rVV10": -54.2, "PBEsol": -51.8, "RPBE": -48.1}, "400 °C": {"r²SCAN": -29.3, "r²SCAN+rVV10": -30.1, "PBEsol": -28.7, "RPBE": -26.6}, "800 °C": {"r²SCAN": -18.4, "r²SCAN+rVV10": -18.9, "PBEsol": -18.0, "RPBE": -16.7}}, "in r²SCAN": {"form": "The guest is on a site of Ni, 0.0 Å from its centre.", "guest's nearest atoms' distances, Å": {"Al": [2.63, 2.63, 2.63, 2.63, 2.63, 2.63, 2.63, 2.63], "Ni": [2.95, 2.95, 2.95, 2.95, 2.95, 2.95]}, "guest's Bader charge, e": -1.21, "guest's Bader volume, Å³": 20.2, "quanta of the guest's vibrations, meV": [16, 16, 16], "relaxation volume, Å³": 14.2, "strain energy of the fixed cell, eV": 0.09, "atoms around the guest (x y z from it, Å)": "Al -1.52 1.52 1.52; Al 1.52 -1.52 1.52; Al -1.52 -1.52 -1.52; Al -1.52 -1.52 1.52; Al 1.52 1.52 -1.52; Al 1.52 1.52 1.52; Al -1.52 1.52 -1.52; Al 1.52 -1.52 -1.52; Ni 0.00 0.00 2.95; Ni -2.95 0.00 0.00; Ni 0.00 -2.95 0.00; Ni 2.95 0.00 0.00; Ni 0.00 0.00 -2.95; Ni 0.00 2.95 0.00"}}}, "notes_on_the_results": {"doubts": ["The fixed cell holds 0.46 eV of strain with the lowest interstitial, and in a larger one its energy would probably be lower by half of that or more."]}, "run_times": ["a perfect crystal, relaxed in r²SCAN in VASP, 4 runs (1 to 2 atoms): 49 to 99 s each on 32 vCPUs (AMD EPYC).", "a perfect crystal, relaxed in PBEsol in VASP, 3 runs (1 to 2 atoms): 27 to 43 s each on 32 vCPUs (AMD EPYC, Intel Xeon).", "a perfect crystal, relaxed in RPBE in VASP, 3 runs (1 to 2 atoms): 27 to 74 s each on 32 vCPUs (AMD EPYC, Intel Xeon).", "a perfect crystal, relaxed in r²SCAN+rVV10 in VASP, 3 runs (1 to 2 atoms): 52 to 110 s each on 32 vCPUs (AMD EPYC, Intel Xeon).", "a reference gas, relaxed in r²SCAN in VASP, with its vibrations, 3 runs (2 atoms): 171 to 225 s each on 16 vCPUs (AMD EPYC).", "a reference gas, relaxed in PBEsol in VASP, with its vibrations, 3 runs (2 atoms): 78 to 195 s each on 16 vCPUs (AMD EPYC).", "a reference gas, relaxed in RPBE in VASP, with its vibrations, 3 runs (2 atoms): 80 to 177 s each on 16 vCPUs (AMD EPYC).", "a reference gas, relaxed in r²SCAN+rVV10 in VASP, with its vibrations, 3 runs (2 atoms): 389 to 766 s each on 16 vCPUs (AMD EPYC).", "single points in r²SCAN and r²SCAN+rVV10 in VASP, with Bader charges by critic2, and r²SCAN's levels on the fine mesh, 7 runs (107 to 109 atoms): 1,374 to 3,678 s each on 32 vCPUs (AMD EPYC, Intel Xeon).", "a PBEsol single point in VASP, on the coarse mesh, 7 runs (107 to 109 atoms): 462 to 797 s each on 16 vCPUs (AMD EPYC, Intel Xeon).", "a RPBE single point in VASP, on the coarse mesh, 7 runs (107 to 109 atoms): 502 to 937 s each on 16 vCPUs (AMD EPYC, Intel Xeon).", "a search for forms and paths with the learned potential PET-OMat-S 1.0, which only proposes structures (109 atoms): 371 s on 8 vCPUs (AMD EPYC).", "a search for forms and paths with the learned potential PET-MAD-S 1.6, which only proposes structures (109 atoms): 462 s on 8 vCPUs (Intel Xeon).", "the choice of the next runs, with any further paths from the learned potential PET-OMat-S 1.0, 3 runs: 2 to 3 s each on 4 vCPUs (AMD EPYC, Intel Xeon).", "a r²SCAN single point in VASP, to screen a proposed structure, 12 runs (107 to 109 atoms): 479 to 1,380 s each on 16 vCPUs (AMD EPYC, Intel Xeon).", "a r²SCAN relaxation in VASP, with the guest's force constants, 3 runs (108 to 109 atoms): 1,217 to 1,440 s each on 32 vCPUs (AMD EPYC, Intel Xeon).", "a r²SCAN search for a saddle in VASP, with the guest's force constants and a descent to its ends (109 atoms): 6,663 s on 32 vCPUs (AMD EPYC).", "PBEsol single points in VASP, with and without spin, 4 runs (108 to 109 atoms): 1,482 to 1,851 s each on 16 vCPUs (AMD EPYC, Intel Xeon).", "a search for single sites' forms with the learned potential PET-MAD-S 1.6, which only proposes structures, 2 runs (107 atoms): 246 to 371 s each on 4 vCPUs (AMD EPYC).", "a search for single sites' forms with the learned potential PET-OMat-S 1.0, which only proposes structures, 2 runs (107 atoms): 236 to 317 s each on 4 vCPUs (AMD EPYC).", "a r²SCAN relaxation in VASP, 2 runs (107 atoms): 1,258 to 2,223 s each on 32 vCPUs (AMD EPYC).", "a search for the guest's forms at a vacancy with the learned potential PET-OMat-S 1.0, which only proposes structures, 4 runs (108 atoms): 85 to 225 s each on 8 vCPUs (AMD EPYC, Intel Xeon).", "a search for the guest's forms at a vacancy with the learned potential PET-MAD-S 1.6, which only proposes structures, 2 runs (108 atoms): 216 to 337 s each on 8 vCPUs (AMD EPYC, Intel Xeon)."]}